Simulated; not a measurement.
{"material": "Pm-3m ScPt₃(111) on P-3m1 SrMg₂N₂(0001)", "family": "metals on semiconductors and insulators", "design": {"substrate": "SrMg2N2", "film": "ScPt3", "fit": 1}, "method": "One abrupt interface between two stoichiometric slabs in vacuum, at 0 K, with the film strained to the substrate. Indices are on the axes of each space group's standard setting. Each crystal was relaxed beforehand in r²SCAN+rVV10 in VASP. The learned potential PET-MAD ranked its faces and endings, and with D3 chose the arrangement, and but for magnetic metals and some other magnets set the film's thinning and inner displacements and each slab's far face, which DFT holds as they are. r²SCAN+rVV10 in our DFT code (PAW, 480 eV, dipole correction) relaxed up to 6 Å on each side of the interface, and the same atoms of each slab alone, for up to three pairs of endings. The values are those of the pair with the highest work of separation less the cost of its two cuts, which is the potential's less what the bare slabs gain in DFT. Band edges are those of the unstrained bulk crystals in HSE06, plus any spin–orbit shift from r²SCAN in VASP, lined up by the atoms' potentials in each slab's middle, and followed to the interface along any field there.", "check_against_measurements": {"summary": "The barriers were compared with published measurements on 249 pairs, whatever face was measured and with a pair's two barriers related by its measured gap, and were 0.45 eV off for electrons and 0.53 for holes (root mean square), with the largest misses on wide gaps. Their differences between two substrates under one metal beat predicting none, though for electrons only narrowly without the gaps of over 5 eV, but those between two metals on one substrate didn't: they were 0.44 eV off against 0.38, though 70% of those measured at 0.2 eV or more had the right sign. The works were compared with those of 62 pairs, mostly from liquid drops on ceramics or glass and then raised by 28% (the median by which the solid metals' calculated surface energies exceed their liquids' measured surface tensions), and were 0.76 J/m² too high on average, most of all on nitrides, SiC and diamond, and their differences were worse than predicting none (1.04 against 0.54 J/m²). The dipole is unchecked. Where two metals' barriers were calculated to differ by 0.65 eV or more, the measured difference was typically a third of that, so a ranking of metals is the calculation's, and may not hold in real contacts. The 25 electron barriers that were calculated at 0.6 eV or less, with 1.5 eV or more for holes, were 0.5 eV too low on average. About a fifth of the library was added after this comparison: most of its magnets, ordered alloys and semimetals, every crystal of over 24 atoms, and those with Pr, Nd or a noble gas. Eleven electron barriers with those metals, seven of them Cr's, were then 0.77 eV off, or 0.43 without Cr on BN, which was 2.2 eV too low. Three more were stopped unfinished.", "properties": {"electron barrier": {"bar": "missed, with an error in a change of substrate of 0.63 eV, against a bar of 0.40 and 1.31 for predicting no change", "least_change_taken_as_resolved": "0.65 eV"}, "hole barrier": {"bar": "missed, with an error in a change of substrate of 0.80 eV, against a bar of 0.40 and 1.71 for predicting no change", "least_change_taken_as_resolved": "0.8 eV"}}, "failed": {"a barrier's change between two metals on one substrate": "an error of 0.44 eV, against a bar of 0.40 and 0.38 for predicting no change", "work of separation": "an error in a change of 1.04 J/m², against a bar of 0.45 and 0.54 for predicting no change"}}, "known_limit": "Against measurements of liquid metals on crystals with a gap, this method's works of separation did worse than predicting no change. They are those of ideal, clean faces, and can be many times the measured ones, above all on diamond, SiC and nitrides.", "warnings": ["Nothing tests how far the two crystals would react in time, or whether this interface could be grown. Other faces, endings or oxygen contents can give very different values."], "substrate": {"formula": "SrMg2N2", "space_group": "P-3m1", "lattice_lengths_A": [3.603, 3.603, 6.334], "face": "(0001)", "cells_in_the_ending": 1, "outer_planes_before_relaxing": "Mg, N at 0.6 Å, Sr at 2.3 Å", "on_the_relaxed_bare_face": "each element's outermost atom lies at a depth of 0.0 Å for Mg, 0.6 Å for N and 2.3 Å for Sr", "hse06_gap_eV": 2.95, "r2scan_rvv10_gap_without_spin_orbit_coupling_eV": 2.42, "spin_orbit_coupling_included": true, "bare_ionisation_energy_eV": 3.93, "bare_electron_affinity_eV": 0.99}, "film": {"formula": "ScPt3", "space_group": "Pm-3m", "lattice_lengths_A": [3.973, 3.973, 3.973], "face": "(111)", "cells_in_the_ending": 1, "outer_planes_before_relaxing": "ScPt₃, ScPt₃ at 2.3 Å", "on_the_relaxed_bare_face": "each element's outermost atom lies at a depth of 0.0 Å for Sc and 0.1 Å for Pt", "note": "The lattice lengths are the unstrained crystal's, and the bare levels the strained film's.", "bare_work_function_eV": 4.99}, "fit": "3 cells of ScPt₃(111) on 7 of SrMg₂N₂(0001), with [11-2] along [5-4-10], in 78.7 Å² and 177 atoms; the film is strained by −2.1% and −2.1% in the plane and +1.7% along its normal", "values": {"electron_barrier_eV": 1.9, "hole_barrier_eV": 1.05, "work_of_separation_J_per_m2": 1.69, "shortest_distance_across_A": 2.06, "interface_dipole_eV": 2.11}, "standard_errors": {}, "definitions": {"electron_barrier_eV": "The substrate's conduction edge less the Fermi level.", "hole_barrier_eV": "The Fermi level less the substrate's valence edge.", "work_of_separation_J_per_m2": "The energy to part the interface into two relaxed slabs, with the film still strained.", "shortest_distance_across_A": "The shortest distance between an atom of the substrate and one of the film.", "interface_dipole_eV": "How far joining raises the film's levels against the substrate's, from where a common vacuum level puts them."}, "search": ["the learned potential PET-MAD, with D3's dispersion, relaxed 32 placings, and has a work of separation of 1.95 J/m² for this one", "SrMg₂N₂ ends, before relaxing and in one cell of its face, in Mg, N at 0.6 Å, Sr at 2.3 Å", "ScPt₃ ends, before relaxing and in one cell of its face, in ScPt₃, ScPt₃ at 2.3 Å"], "other_endings": [], "bonding": "shortest distance across 2.06 Å (Sc–N, the film's atom first); contacts within 1.17 times their covalent radii and 0.7 Å of both atoms' shortest: Sc–N 2.5 per nm² at 2.06–2.09 Å, Pt–Mg 16.5 per nm² at 2.61–3.13 Å, Sc–Mg 2.5 per nm² at 2.70–3.02 Å", "structure": {"cell_A": [[-1.801, 9.36, 0.0], [-7.205, -6.24, 0.0], [0.0, 0.0, 44.8]], "symbols": "Mg N Sr N Mg Mg N Sr N Mg Mg N Sr N Mg Mg N Sr N Mg Mg N Sr N Mg Mg N Sr N Mg Mg N Sr N Mg Mg N Sr N Mg Mg N Sr N Mg Mg N Sr N Mg Mg N Sr N Mg Mg N Sr N Mg Mg N Sr N Mg Mg N Sr N Mg Mg N Sr N Mg Mg N Sr N Mg Mg N Sr N Mg Mg N Sr N Mg Mg N Sr N Mg Mg N Sr N Mg Mg N Sr N Mg Sc Pt Pt Pt Sc Pt Pt Pt Sc Pt Pt Pt Sc Pt Pt Pt Sc Pt Pt Pt Sc Pt Pt Pt Sc Pt Pt Pt Sc Pt Pt Pt Sc Pt Pt Pt Sc Pt Pt Pt Sc Pt Pt Pt Sc Pt Pt Pt Sc Pt Pt Pt Sc Pt Pt Pt Sc Pt Pt Pt Sc Pt Pt Pt Sc Pt Pt Pt Sc Pt Pt Pt", "substrate_atoms": 105, "positions_from_the_learned_potential_A": [[-3.6, -2.08, 6.59], [-5.4, -1.04, 7.18], [-5.39, -3.11, 8.95], [-3.6, -2.08, 10.74], [-5.4, -1.04, 11.29], [-3.6, -2.08, 12.94], [-5.4, -1.04, 13.5], [-5.4, -3.12, 15.28], [-3.6, -2.08, 17.06], [-5.4, -1.04, 17.62], [-3.61, -2.09, 19.27], [-5.42, -1.04, 19.79], [-5.44, -3.1, 21.6], [-3.59, -2.05, 22.98], [-5.03, -0.87, 23.93], [-5.4, 1.04, 6.59], [-7.21, 2.08, 7.18], [-7.2, 0.01, 8.95], [-5.4, 1.04, 10.74], [-7.21, 2.08, 11.29], [-5.4, 1.04, 12.94], [-7.21, 2.08, 13.5], [-7.21, -0.0, 15.28], [-5.4, 1.04, 17.06], [-7.21, 2.08, 17.62], [-5.43, 1.06, 19.31], [-7.21, 2.08, 19.82], [-7.21, -0.02, 21.76], [-5.36, 1.06, 23.2], [-7.22, 2.0, 24.16], [-1.8, 1.04, 6.59], [-3.6, 2.08, 7.18], [-3.59, 0.01, 8.95], [-1.8, 1.04, 10.74], [-3.6, 2.08, 11.29], [-1.8, 1.04, 12.94], [-3.6, 2.08, 13.5], [-3.6, -0.0, 15.28], [-1.8, 1.04, 17.06], [-3.6, 2.08, 17.62], [-1.77, 1.04, 19.27], [-3.57, 2.1, 19.82], [-3.57, 0.02, 21.46], [-1.77, 1.0, 23.2], [-3.52, 1.79, 24.06], [-3.6, 4.16, 6.59], [-5.4, 5.2, 7.18], [-5.39, 3.13, 8.95], [-3.6, 4.16, 10.74], [-5.4, 5.2, 11.29], [-3.6, 4.16, 12.94], [-5.4, 5.2, 13.5], [-5.4, 3.12, 15.28], [-3.6, 4.16, 17.06], [-5.4, 5.2, 17.62], [-3.62, 4.14, 19.29], [-5.4, 5.2, 19.81], [-5.41, 3.16, 21.8], [-3.84, 4.08, 23.94], [-5.66, 5.52, 24.05], [-7.21, 4.16, 6.59], [-7.21, -4.16, 7.18], [-9.0, 3.13, 8.95], [-7.2, 4.16, 10.74], [-7.21, -4.16, 11.29], [-7.21, 4.16, 12.94], [-7.21, -4.16, 13.5], [0.0, 0.0, 15.28], [-7.21, 4.16, 17.06], [-7.21, -4.16, 17.62], [-7.2, 4.15, 19.32], [-7.22, -4.13, 19.83], [-8.98, 3.08, 21.67], [-7.24, 4.19, 23.25], [-7.19, -4.31, 24.14], [-7.21, -2.08, 6.59], [-1.8, 5.2, 7.18], [-1.79, 3.13, 8.95], [-7.2, -2.08, 10.74], [-1.8, 5.2, 11.29], [-7.21, -2.08, 12.94], [-1.8, 5.2, 13.5], [-1.8, 3.12, 15.28], [-7.21, -2.08, 17.06], [-1.8, 5.2, 17.62], [-7.21, -2.06, 19.28], [-1.81, 5.18, 19.85], [-1.78, 3.08, 21.65], [-7.0, -1.96, 23.88], [-2.03, 5.38, 24.31], [-1.8, 7.28, 6.59], [-1.8, -1.04, 7.18], [-3.59, 6.25, 8.95], [-1.8, 7.28, 10.74], [-1.8, -1.04, 11.29], [-1.8, 7.28, 12.94], [-1.8, -1.04, 13.5], [-3.6, 6.24, 15.28], [-1.8, 7.28, 17.06], [-1.8, -1.04, 17.62], [-1.78, 7.28, 19.3], [-1.79, -1.06, 19.78], [-3.61, 6.23, 21.56], [-1.86, 7.23, 23.28], [-1.93, -1.15, 23.91], [-4.01, 0.54, 38.21], [-7.63, -2.59, 38.15], [-3.08, 3.14, 38.15], [-1.31, 1.09, 38.15], [-1.6, 2.62, 35.88], [-5.21, -0.49, 35.83], [-2.51, 0.02, 35.83], [-4.31, 2.1, 35.83], [-4.61, 3.66, 33.53], [-2.81, 1.58, 33.53], [-5.51, 1.06, 33.53], [-1.9, 4.18, 33.53], [-4.01, 0.54, 31.2], [-7.61, -2.58, 31.2], [-3.1, 3.14, 31.2], [-1.3, 1.06, 31.2], [-1.62, 2.61, 28.96], [-5.22, -0.5, 28.8], [-2.51, 0.01, 28.9], [-4.32, 2.11, 28.84], [-4.49, 3.73, 25.92], [-2.79, 1.57, 26.61], [-5.49, 1.05, 26.37], [-1.94, 4.12, 26.71], [-5.81, -4.66, 38.21], [-2.22, -1.55, 38.15], [-4.89, -2.06, 38.15], [-4.91, 5.25, 38.15], [-3.41, -2.58, 35.88], [-7.01, -5.69, 35.83], [-6.11, 4.18, 35.83], [-6.11, -3.1, 35.83], [-6.41, -1.54, 33.53], [-4.61, -3.62, 33.53], [-7.31, -4.14, 33.53], [-3.71, -1.02, 33.53], [-5.81, -4.66, 31.2], [-2.21, -1.54, 31.2], [-4.91, -2.06, 31.2], [-4.91, 5.22, 31.2], [-3.4, -2.56, 28.83], [-6.99, -5.72, 28.95], [-6.09, 4.19, 28.9], [-6.1, -3.08, 28.93], [-6.66, -1.71, 25.91], [-4.61, -3.59, 26.59], [-7.32, -4.16, 26.74], [-3.73, -1.02, 26.41], [-2.2, 5.74, 38.21], [-5.82, 2.61, 38.15], [-8.49, 2.1, 38.15], [-6.71, 0.05, 38.15], [-7.01, 1.58, 35.88], [-3.4, 4.71, 35.83], [-7.91, -1.02, 35.83], [-2.5, 7.3, 35.83], [-1.0, -0.5, 33.53], [-8.21, 0.54, 33.53], [-3.7, 6.26, 33.53], [-7.31, 3.14, 33.53], [-2.2, 5.74, 31.2], [-5.81, 2.62, 31.2], [-8.51, 2.1, 31.2], [-6.71, 0.02, 31.2], [-6.98, 1.58, 28.8], [-3.43, 4.71, 28.89], [-7.89, -1.01, 28.89], [-2.5, 7.29, 28.9], [-0.94, -0.49, 26.67], [-8.18, 0.55, 26.55], [-3.72, 6.31, 26.53], [-7.25, 3.17, 26.58]], "relaxed_positions_A": [[-3.6, -2.08, 6.59], [-5.4, -1.04, 7.18], [-5.39, -3.11, 8.95], [-3.6, -2.08, 10.74], [-5.4, -1.04, 11.29], [-3.6, -2.08, 12.94], [-5.4, -1.04, 13.5], [-5.4, -3.12, 15.28], [-3.6, -2.08, 17.06], [-5.4, -1.04, 17.62], [-3.61, -2.09, 19.26], [-5.42, -1.03, 19.82], [-5.42, -3.11, 21.57], [-3.6, -2.05, 23.0], [-5.05, -0.88, 23.94], [-5.4, 1.04, 6.59], [-7.21, 2.08, 7.18], [-7.2, 0.01, 8.95], [-5.4, 1.04, 10.74], [-7.21, 2.08, 11.29], [-5.4, 1.04, 12.94], [-7.21, 2.08, 13.5], [-7.21, 0.0, 15.28], [-5.4, 1.04, 17.06], [-7.21, 2.08, 17.62], [-5.43, 1.06, 19.3], [-7.2, 2.08, 19.86], [-7.21, -0.01, 21.72], [-5.36, 1.05, 23.24], [-7.22, 1.98, 24.16], [-1.8, 1.04, 6.59], [-3.6, 2.08, 7.18], [-3.59, 0.01, 8.95], [-1.8, 1.04, 10.74], [-3.6, 2.08, 11.29], [-1.8, 1.04, 12.94], [-3.6, 2.08, 13.5], [-3.6, 0.0, 15.28], [-1.8, 1.04, 17.06], [-3.6, 2.08, 17.62], [-1.77, 1.03, 19.26], [-3.57, 2.1, 19.85], [-3.58, 0.02, 21.47], [-1.78, 1.01, 23.23], [-3.53, 1.82, 24.06], [-3.6, 4.16, 6.59], [-5.4, 5.2, 7.18], [-5.39, 3.13, 8.95], [-3.6, 4.16, 10.74], [-5.4, 5.2, 11.29], [-3.6, 4.16, 12.94], [-5.4, 5.2, 13.5], [-5.4, 3.12, 15.28], [-3.6, 4.16, 17.06], [-5.4, 5.2, 17.62], [-3.62, 4.15, 19.28], [-5.41, 5.2, 19.84], [-5.42, 3.15, 21.78], [-3.85, 4.08, 23.99], [-5.66, 5.5, 24.05], [-7.21, 4.16, 6.59], [-7.21, -4.16, 7.18], [-9.0, 3.13, 8.95], [-7.2, 4.16, 10.74], [-7.21, -4.16, 11.29], [-7.21, 4.16, 12.94], [-7.21, -4.16, 13.5], [0.0, 0.0, 15.28], [-7.21, 4.16, 17.06], [-7.21, -4.16, 17.62], [-7.2, 4.14, 19.3], [-7.22, -4.14, 19.85], [-8.99, 3.09, 21.67], [-7.25, 4.2, 23.27], [-7.21, -4.27, 24.13], [-7.21, -2.08, 6.59], [-1.8, 5.2, 7.18], [-1.79, 3.13, 8.95], [-7.2, -2.08, 10.74], [-1.8, 5.2, 11.29], [-7.21, -2.08, 12.94], [-1.8, 5.2, 13.5], [-1.8, 3.12, 15.28], [-7.21, -2.08, 17.06], [-1.8, 5.2, 17.62], [-7.21, -2.06, 19.27], [-1.8, 5.18, 19.87], [-1.79, 3.06, 21.59], [-7.02, -1.95, 23.95], [-2.0, 5.37, 24.31], [-1.8, 7.28, 6.59], [-1.8, -1.04, 7.18], [-3.59, 6.25, 8.95], [-1.8, 7.28, 10.74], [-1.8, -1.04, 11.29], [-1.8, 7.28, 12.94], [-1.8, -1.04, 13.5], [-3.6, 6.24, 15.28], [-1.8, 7.28, 17.06], [-1.8, -1.04, 17.62], [-1.78, 7.28, 19.29], [-1.8, -1.06, 19.8], [-3.61, 6.25, 21.54], [-1.87, 7.23, 23.29], [-1.93, -1.15, 23.91], [-4.0, 0.55, 38.22], [-7.62, -2.59, 38.16], [-3.08, 3.14, 38.16], [-1.3, 1.09, 38.16], [-1.6, 2.63, 35.89], [-5.2, -0.49, 35.85], [-2.5, 0.03, 35.85], [-4.3, 2.11, 35.85], [-4.6, 3.67, 33.54], [-2.8, 1.59, 33.54], [-5.5, 1.07, 33.54], [-1.9, 4.19, 33.54], [-4.0, 0.55, 31.21], [-7.6, -2.57, 31.21], [-3.1, 3.15, 31.21], [-1.3, 1.07, 31.21], [-1.62, 2.62, 28.96], [-5.21, -0.5, 28.8], [-2.51, 0.01, 28.9], [-4.32, 2.12, 28.83], [-4.48, 3.74, 25.96], [-2.79, 1.58, 26.62], [-5.49, 1.04, 26.37], [-1.94, 4.13, 26.72], [-5.8, -4.65, 38.22], [-2.21, -1.55, 38.16], [-4.88, -2.06, 38.16], [-4.9, 5.25, 38.16], [-3.4, -2.57, 35.89], [-7.0, -5.69, 35.85], [-6.1, 4.19, 35.85], [-6.1, -3.09, 35.85], [-6.4, -1.53, 33.54], [-4.6, -3.61, 33.54], [-7.3, -4.13, 33.54], [-3.7, -1.01, 33.54], [-5.8, -4.65, 31.21], [-2.2, -1.53, 31.21], [-4.9, -2.05, 31.21], [-4.9, 5.23, 31.21], [-3.41, -2.56, 28.83], [-6.98, -5.71, 28.96], [-6.09, 4.19, 28.9], [-6.1, -3.07, 28.93], [-6.64, -1.69, 25.96], [-4.6, -3.59, 26.61], [-7.32, -4.16, 26.74], [-3.72, -1.03, 26.44], [-2.2, 5.75, 38.22], [-5.82, 2.61, 38.16], [-8.48, 2.1, 38.16], [-6.71, 0.05, 38.16], [-7.0, 1.59, 35.89], [-3.4, 4.71, 35.85], [-7.9, -1.01, 35.85], [-2.5, 7.31, 35.85], [-1.0, -0.49, 33.54], [-8.2, 0.55, 33.54], [-3.7, 6.27, 33.54], [-7.3, 3.15, 33.54], [-2.2, 5.75, 31.21], [-5.8, 2.63, 31.21], [-8.5, 2.11, 31.21], [-6.7, 0.03, 31.21], [-6.97, 1.58, 28.8], [-3.44, 4.72, 28.91], [-7.89, -1.01, 28.89], [-2.49, 7.29, 28.91], [-0.95, -0.48, 26.68], [-8.18, 0.56, 26.56], [-3.71, 6.32, 26.56], [-7.26, 3.16, 26.57]], "largest_force_eV_per_A": 0.057}, "run_times": ["structure search with the learned potential PET-MAD and D3 (177 atoms): 190 s on 16 vCPUs (Intel Xeon).", "r²SCAN+rVV10 potentials and edges of a bulk crystal in our DFT code (5 atoms): 6 s on 16 vCPUs (AMD EPYC).", "HSE06 band edges of a bulk crystal in our DFT code (5 atoms): 9 s on 16 vCPUs (Intel Xeon).", "r²SCAN+rVV10 relaxation of a slab in our DFT code, 3 runs (72 to 177 atoms): 39 to 682 s each on 16 vCPUs (AMD EPYC, Intel Xeon).", "r²SCAN+rVV10 single point of a slab in our DFT code, 3 runs (72 to 177 atoms): 40 to 551 s each on 16 vCPUs (AMD EPYC)."]}